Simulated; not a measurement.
{"material": "R32 Ni₃Se₂(10-11) on Fm-3m Ar(100)", "family": "metals on semiconductors and insulators", "design": {"substrate": "Ar", "film": "Ni3Se2", "fit": 1}, "method": "One abrupt interface between two stoichiometric slabs in vacuum, at 0 K, with the film strained to the substrate. Indices are on the axes of each space group's standard setting. Each crystal was relaxed beforehand in r²SCAN+rVV10 in VASP. The learned potential PET-MAD ranked its faces and endings, and with D3 chose the arrangement, and but for magnetic metals and some other magnets set the film's thinning and inner displacements and each slab's far face, which DFT holds as they are. r²SCAN+rVV10 in our DFT code (PAW, 480 eV, dipole correction) relaxed up to 6 Å on each side of the interface, and the same atoms of each slab alone, for up to three pairs of endings. The values are those of the pair with the highest work of separation less the cost of its two cuts, which is the potential's less what the bare slabs gain in DFT. Band edges are those of the unstrained bulk crystals in HSE06, plus any spin–orbit shift from r²SCAN in VASP, lined up by the atoms' potentials in each slab's middle, and followed to the interface along any field there.", "check_against_measurements": {"summary": "The barriers were compared with published measurements on 249 pairs, whatever face was measured and with a pair's two barriers related by its measured gap, and were 0.45 eV off for electrons and 0.53 for holes (root mean square), with the largest misses on wide gaps. Their differences between two substrates under one metal beat predicting none, though for electrons only narrowly without the gaps of over 5 eV, but those between two metals on one substrate didn't: they were 0.44 eV off against 0.38, though 70% of those measured at 0.2 eV or more had the right sign. The works were compared with those of 62 pairs, mostly from liquid drops on ceramics or glass and then raised by 28% (the median by which the solid metals' calculated surface energies exceed their liquids' measured surface tensions), and were 0.76 J/m² too high on average, most of all on nitrides, SiC and diamond, and their differences were worse than predicting none (1.04 against 0.54 J/m²). The dipole is unchecked. Where two metals' barriers were calculated to differ by 0.65 eV or more, the measured difference was typically a third of that, so a ranking of metals is the calculation's, and may not hold in real contacts. The 25 electron barriers that were calculated at 0.6 eV or less, with 1.5 eV or more for holes, were 0.5 eV too low on average. About a fifth of the library was added after this comparison: most of its magnets, ordered alloys and semimetals, every crystal of over 24 atoms, and those with Pr, Nd or a noble gas. Eleven electron barriers with those metals, seven of them Cr's, were then 0.77 eV off, or 0.43 without Cr on BN, which was 2.2 eV too low. Three more were stopped unfinished.", "properties": {"electron barrier": {"bar": "missed, with an error in a change of substrate of 0.63 eV, against a bar of 0.40 and 1.31 for predicting no change", "least_change_taken_as_resolved": "0.65 eV"}, "hole barrier": {"bar": "missed, with an error in a change of substrate of 0.80 eV, against a bar of 0.40 and 1.71 for predicting no change", "least_change_taken_as_resolved": "0.8 eV"}}, "failed": {"a barrier's change between two metals on one substrate": "an error of 0.44 eV, against a bar of 0.40 and 0.38 for predicting no change", "work of separation": "an error in a change of 1.04 J/m², against a bar of 0.45 and 0.54 for predicting no change"}}, "known_limit": "Against measurements of liquid metals on crystals with a gap, this method's works of separation did worse than predicting no change. They are those of ideal, clean faces, and can be many times the measured ones, above all on diamond, SiC and nitrides. Our DFT code often warns that a k-mesh, which is shifted off Γ, lacks the crystal's symmetry. For 107 bulk crystals with that warning, the HSE06 gaps were within 0.1 eV of VASP's. Its effect on the slabs is untested.", "warnings": ["Nothing tests how far the two crystals would react in time, or whether this interface could be grown. Other faces, endings or oxygen contents can give very different values."], "caution": "Some of these results are doubtful; see the notes after them.", "substrate": {"formula": "Ar", "space_group": "Fm-3m", "lattice_lengths_A": [5.176, 5.176, 5.176], "face": "(100)", "cells_in_the_ending": 1, "outer_planes_before_relaxing": "Ar, Ar at 2.6 Å", "hse06_gap_eV": 10.41, "r2scan_rvv10_gap_without_spin_orbit_coupling_eV": 9.53, "spin_orbit_coupling_included": false, "bare_ionisation_energy_eV": 10.9, "bare_electron_affinity_eV": 0.49}, "film": {"formula": "Ni3Se2", "space_group": "R32", "lattice_lengths_A": [5.96, 5.96, 7.173], "face": "(10-11)", "cells_in_the_ending": 1, "outer_planes_before_relaxing": "NiSe, Ni at 1.1 Å, NiSe at 2.1 Å", "on_the_relaxed_bare_face": "each element's outermost atom lies at a depth of 0.0 Å for Se and 0.3 Å for Ni", "note": "The lattice lengths are the unstrained crystal's, and the bare levels the strained film's.", "bare_work_function_eV": 4.64}, "fit": "4 cells of Ni₃Se₂(10-11) on 5 of Ar(100), with [01-1-1] along [01-3], in 67.0 Å² and 95 atoms; the film is strained by −1.8% and −2.9% in the plane and +2.4% along its normal", "values": {"electron_barrier_eV": 3.87, "hole_barrier_eV": 6.54, "work_of_separation_J_per_m2": 0.14, "shortest_distance_across_A": 3.31, "interface_dipole_eV": 0.28}, "standard_errors": {}, "definitions": {"electron_barrier_eV": "The substrate's conduction edge less the Fermi level.", "hole_barrier_eV": "The Fermi level less the substrate's valence edge.", "work_of_separation_J_per_m2": "The energy to part the interface into two relaxed slabs, with the film still strained.", "shortest_distance_across_A": "The shortest distance between an atom of the substrate and one of the film.", "interface_dipole_eV": "How far joining raises the film's levels against the substrate's, from where a common vacuum level puts them."}, "search": ["the learned potential PET-MAD, with D3's dispersion, relaxed 32 placings, and has a work of separation of 0.14 J/m² for this one", "Ni₃Se₂ ends, before relaxing and in one cell of its face, in NiSe, Ni at 1.1 Å, NiSe at 2.1 Å", "Ni₃Se₂ is chiral, and the search may have laid it in either hand"], "other_endings": [], "bonding": "shortest distance across 3.31 Å (Ni–Ar, the film's atom first); contacts within 1.17 times their covalent radii and 0.7 Å of both atoms' shortest: none", "structure": {"cell_A": [[3.66, 7.321, 0.0], [-7.321, 3.66, 0.0], [0.0, 0.0, 44.8]], "symbols": "Ar Ar Ar Ar Ar Ar Ar Ar Ar Ar Ar Ar Ar Ar Ar Ar Ar Ar Ar Ar Ar Ar Ar Ar Ar Ar Ar Ar Ar Ar Ar Ar Ar Ar Ar Se Ni Ni Ni Se Se Ni Ni Ni Se Se Ni Ni Ni Se Se Ni Ni Ni Se Se Ni Ni Ni Se Se Ni Ni Ni Se Se Ni Ni Ni Se Se Ni Ni Ni Se Se Ni Ni Ni Se Se Ni Ni Ni Se Se Ni Ni Ni Se Se Ni Ni Ni Se", "substrate_atoms": 35, "positions_from_the_learned_potential_A": [[-3.72, 3.65, 7.04], [-1.86, 5.48, 9.78], [-3.66, 3.66, 12.51], [-1.83, 5.49, 15.1], [-3.66, 3.66, 17.69], [-1.8, 5.5, 21.08], [-4.22, 4.65, 23.81], [-3.72, 7.31, 7.04], [-1.86, 9.14, 9.78], [-3.66, 7.32, 12.51], [-1.83, 9.15, 15.1], [-3.66, 7.32, 17.69], [-1.81, 9.06, 20.38], [-2.65, 8.01, 23.78], [3.6, 7.31, 7.04], [-5.52, 5.48, 9.78], [0.0, 0.0, 12.51], [-5.49, 5.49, 15.1], [0.0, 0.0, 17.69], [-5.33, 5.56, 20.41], [0.01, 0.11, 22.66], [-0.06, 3.65, 7.04], [1.8, 5.48, 9.78], [0.0, 3.66, 12.51], [1.83, 5.49, 15.1], [0.0, 3.66, 17.69], [1.68, 5.47, 20.41], [-0.97, 3.16, 23.84], [-0.06, 7.31, 7.04], [-1.86, 1.82, 9.78], [0.0, 7.32, 12.51], [-1.83, 1.83, 15.1], [0.0, 7.32, 17.69], [-1.88, 2.05, 20.34], [0.59, 6.48, 23.79], [-3.12, 8.09, 37.76], [0.61, 8.51, 37.4], [-1.29, 7.22, 36.55], [-5.35, 3.68, 35.44], [-0.41, 9.06, 35.39], [-2.99, 8.21, 33.36], [0.61, 8.69, 33.31], [-1.2, 7.29, 32.25], [-5.32, 3.66, 31.18], [-0.32, 9.1, 31.13], [-2.9, 8.24, 29.1], [0.63, 8.72, 29.05], [-1.08, 7.3, 27.94], [-3.38, 7.19, 27.08], [-0.15, 9.08, 26.73], [-4.95, 4.43, 37.76], [-1.22, 4.85, 37.4], [-3.12, 3.56, 36.55], [-3.52, 7.34, 35.44], [-2.24, 5.4, 35.39], [-4.82, 4.55, 33.36], [-1.22, 5.03, 33.31], [-3.03, 3.63, 32.25], [-3.49, 7.32, 31.18], [-2.15, 5.44, 31.13], [-4.73, 4.57, 29.09], [-1.2, 5.06, 29.06], [-2.92, 3.63, 27.94], [-5.21, 3.52, 27.08], [-1.98, 5.42, 26.76], [0.54, 6.26, 37.76], [-3.05, 10.34, 37.4], [2.37, 5.39, 36.55], [-1.69, 1.85, 35.44], [3.25, 7.23, 35.39], [0.67, 6.38, 33.36], [-3.05, 10.52, 33.31], [2.46, 5.46, 32.25], [-1.66, 1.83, 31.18], [3.34, 7.27, 31.13], [0.77, 6.4, 29.1], [-3.03, 10.55, 29.05], [2.58, 5.47, 27.93], [0.28, 5.35, 27.09], [3.52, 7.26, 26.71], [-1.29, 2.6, 37.76], [-4.88, 6.68, 37.4], [0.54, 1.73, 36.55], [0.14, 5.51, 35.44], [1.42, 3.57, 35.39], [-1.16, 2.72, 33.36], [-4.88, 6.86, 33.31], [0.63, 1.8, 32.25], [0.17, 5.49, 31.18], [1.51, 3.61, 31.13], [-1.06, 2.74, 29.09], [-4.86, 6.89, 29.05], [0.75, 1.81, 27.92], [-1.55, 1.68, 27.08], [1.68, 3.6, 26.72]], "relaxed_positions_A": [[-3.72, 3.65, 7.04], [-1.86, 5.48, 9.78], [-3.66, 3.66, 12.51], [-1.83, 5.49, 15.1], [-3.66, 3.66, 17.69], [-1.82, 5.53, 21.03], [-4.23, 4.65, 23.88], [-3.72, 7.31, 7.04], [-1.86, 9.14, 9.78], [-3.66, 7.32, 12.51], [-1.83, 9.15, 15.1], [-3.66, 7.32, 17.69], [-1.82, 9.1, 20.37], [-2.69, 7.96, 23.88], [3.6, 7.31, 7.04], [-5.52, 5.48, 9.78], [0.0, 0.0, 12.51], [-5.49, 5.49, 15.1], [0.0, 0.0, 17.69], [-5.39, 5.54, 20.36], [0.0, 0.07, 22.72], [-0.06, 3.65, 7.04], [1.8, 5.48, 9.78], [0.0, 3.66, 12.51], [1.83, 5.49, 15.1], [0.0, 3.66, 17.69], [1.76, 5.49, 20.39], [-0.96, 3.15, 23.89], [-0.06, 7.31, 7.04], [-1.86, 1.82, 9.78], [0.0, 7.32, 12.51], [-1.83, 1.83, 15.1], [0.0, 7.32, 17.69], [-1.86, 1.95, 20.36], [0.57, 6.46, 23.89], [-3.14, 8.08, 37.73], [0.59, 8.49, 37.37], [-1.31, 7.21, 36.52], [-5.37, 3.67, 35.41], [-0.43, 9.05, 35.36], [-3.01, 8.2, 33.33], [0.59, 8.68, 33.28], [-1.22, 7.28, 32.21], [-5.33, 3.66, 31.15], [-0.33, 9.1, 31.1], [-2.9, 8.23, 29.07], [0.65, 8.72, 29.0], [-1.08, 7.3, 27.91], [-3.37, 7.22, 27.03], [-0.14, 9.09, 26.72], [-4.97, 4.42, 37.73], [-1.24, 4.83, 37.37], [-3.14, 3.55, 36.52], [-3.54, 7.33, 35.41], [-2.26, 5.39, 35.36], [-4.84, 4.54, 33.33], [-1.24, 5.02, 33.28], [-3.05, 3.62, 32.21], [-3.5, 7.32, 31.15], [-2.16, 5.44, 31.1], [-4.73, 4.57, 29.06], [-1.18, 5.05, 29.01], [-2.91, 3.63, 27.91], [-5.2, 3.55, 27.03], [-1.98, 5.43, 26.74], [0.52, 6.25, 37.73], [-3.07, 10.32, 37.37], [2.35, 5.38, 36.52], [-1.71, 1.84, 35.41], [3.23, 7.22, 35.36], [0.65, 6.37, 33.33], [-3.07, 10.51, 33.28], [2.44, 5.45, 32.21], [-1.67, 1.83, 31.15], [3.33, 7.26, 31.1], [0.77, 6.4, 29.07], [-3.01, 10.55, 29.0], [2.58, 5.47, 27.9], [0.29, 5.38, 27.04], [3.52, 7.26, 26.71], [-1.31, 2.59, 37.73], [-4.9, 6.66, 37.37], [0.52, 1.72, 36.52], [0.12, 5.5, 35.41], [1.4, 3.56, 35.36], [-1.18, 2.71, 33.33], [-4.9, 6.85, 33.28], [0.61, 1.79, 32.21], [0.16, 5.49, 31.15], [1.5, 3.6, 31.1], [-1.06, 2.74, 29.06], [-4.84, 6.89, 29.0], [0.75, 1.81, 27.9], [-1.54, 1.72, 27.03], [1.69, 3.6, 26.72]], "largest_force_eV_per_A": 0.016}, "notes_on_the_results": {"warnings": ["The joined cell has rearranged, moving an atom of Ar in Ar by 1.5 Å, and another search could end elsewhere."]}, "run_times": ["structure search with the learned potential PET-MAD and D3 (95 atoms): 144 s on 16 vCPUs (AMD EPYC).", "r²SCAN+rVV10 potentials and edges of a bulk crystal in our DFT code (1 atoms): 9 s on 16 vCPUs (Intel Xeon).", "HSE06 band edges of a bulk crystal in our DFT code (1 atoms): 5 s on 16 vCPUs (AMD EPYC).", "r²SCAN+rVV10 relaxation of a slab in our DFT code, 3 runs (35 to 95 atoms): 20 to 194 s each on 16 vCPUs (AMD EPYC, Intel Xeon).", "r²SCAN+rVV10 single point of a slab in our DFT code, 3 runs (35 to 95 atoms): 21 to 384 s each on 16 vCPUs (AMD EPYC, Intel Xeon)."]}